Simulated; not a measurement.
{"property": "nucleation of a metal on a surface: a small cluster, flat against heaped", "metal": "Mo", "atoms": 4, "substrate": "Cu(100)", "series": ["Mo clusters on Cu(100), by the number of atoms", "Clusters of 4 atoms on Cu(100), by the metal", "Clusters of 4 Mo atoms, by the substrate"], "slab": "The slab was cut from the bulk crystal, and its lowest 32 atoms are held. Its cell has 80 atoms.", "method": "Plane-wave PAW DFT, with a dipole correction, a 3×3 k-mesh and 0.15 eV of Gaussian smearing, from which the energies are extrapolated to none. r²SCAN+rVV10 (cutoff 450 eV) chose the structures. RPBE (420 eV) and PBEsol (420 eV) relaxed those again wherever they give a value, with no wider search. Each of these has its own lattice constant. In the DFT code each final energy had a search for lower electronic states with collinear spins, which doesn't try every magnetic order. There is no spin–orbit, zero-point or thermal term, and no vibrations were calculated. The free atom is in each method's lowest state, which needn't be the real atom's.", "search": "The learned potentials PET-MAD-S v1.6.0 and PET-OMat-S v1.0.0 (with D3) relaxed 216 random, grown and altered starts, and any that split or came within 4.3 Å of its periodic image was dropped. r²SCAN+rVV10 at 450 eV on a 2×2 k-mesh shifted off Γ began to relax 5 of their low structures, and went on with 3, of which 2 had the full settings. A potential also chose some of the relaxations' steps, but every structure here ends on DFT's own forces (at most 0.06 eV/Å, or 0.08 in the other relaxed methods).", "definitions": "A cluster is heaped if an atom sits on top of others, or stands over 1.2 Å above one and clearly further from the slab, so an upright one counts. Any other is called flat, and can be tilted, puckered or even three-dimensional. Either may be a saddle. One under which a bond of the slab has parted counts apart, as reacted. Reactions, alloying and defects weren't searched for. But for their difference, the energies are of the lower of flat and heaped, and a positive binding is a gain.", "known_errors": "This method missed our own marks against measurements. In r²SCAN+rVV10, dimers' binding on metals had a median error of 47% (0.09 eV; always guessing the measured median gives 34%), too strong in 6 of 14, with the right sign in 10 of 11 changes over 0.1 eV. Lone atoms' binding, nearly all on metals, had a median error of 26% (0.53 eV; always guessing the measured median gives 15%), too strong in 21 of 26, with the right sign in 48 of 62 changes over 0.1 eV. Whether the flat cluster of six is the lower gave the observed wetting in 50 of 59 pairs, and wrongly said 'wets' in 9 and 'does not wet' in 0, while guessing that metals alone are wetted gets 50. No nitride, silica or passivated face was among these. A search of twice the effort from another seed, on 25 random pairs of this sort, ended over 0.1 eV lower for 8 of 129 structures and as much higher for 1 (by at most 1.2 eV, or 11% of that one's binding against free atoms). It found 6 forms that the first hadn't, and missed 3. With a denser mesh (and a metal one layer thicker) or a wider sheet, the binding per atom of 12 clusters of four against free atoms moved by at most 0.09 eV (2%). Heaped less flat moved by at most 0.11 eV (10% of its mean size), but for one case whose new search missed the lowest heap, by 2.0 eV.", "energies_eV": {"heaped less flat, for the whole cluster (positive if flat is lower)": {"r²SCAN+rVV10": 1.78, "RPBE": 1.45, "PBEsol": 1.84}, "binding per atom, against lone adatoms": {"r²SCAN+rVV10": 1.56, "RPBE": 1.83, "PBEsol": 2.22}, "binding of the last atom, against a lone adatom": {"r²SCAN+rVV10": 2.52, "RPBE": 2.74, "PBEsol": 3.23}, "energy per atom over the bulk metal": {"r²SCAN+rVV10": 1.76, "RPBE": 1.65, "PBEsol": 1.74}, "binding per atom, against free atoms": {"r²SCAN+rVV10": 4.23, "RPBE": 4.01, "PBEsol": 5.38}, "binding against two clusters, of 2 and 2 atoms": {"r²SCAN+rVV10": 1.93, "RPBE": 1.86, "PBEsol": 2.15}}, "agreement_on_the_sign": {"heaped less flat, for the whole cluster (positive if flat is lower)": "all 3 methods agree", "binding per atom, against lone adatoms": "all 3 methods agree"}, "structures_in_r²SCAN+rVV10": {"surface_cell_ang": [[10.07, 0.0], [0.0, 10.07]], "flat": {"shape": "planar", "raised_atoms": 0, "distances_between_neighbours_ang": [2.32, 2.32, 2.32, 2.32, 2.84], "each_atom's_nearest_in_the_slab_ang": ["Cu 2.60, Cu 2.60, Cu 2.61, Cu 2.71", "Cu 2.56, Cu 2.71, Cu 2.71, Cu 2.87", "Cu 2.60, Cu 2.60, Cu 2.61, Cu 2.71", "Cu 2.56, Cu 2.71, Cu 2.71, Cu 2.87"], "heights_over_the_clean_slab's_highest_atom_but_H_ang": [1.9, 2.03, 1.9, 2.03], "largest_move_of_a_slab_atom_but_H_ang": 0.11, "bader_charge_e": 0.89, "atoms'_Hirshfeld_moments_muB": [-0.5, 0.5, -0.5, 0.5], "moment_of_the_cell_muB": 0.0, "work_function_eV": 3.78, "binding_within_the_cluster_lifted_off_and_frozen_eV": 7.36, "binding_of_that_frozen_cluster_to_the_slab_eV": 9.55, "distance_to_its_periodic_image_ang": 7.8, "atoms_from_its_middle_ang": ["Mo 1.29 -1.29 -0.06", "Mo -1.00 -1.00 0.06", "Mo -1.29 1.29 -0.06", "Mo 1.00 1.00 0.06"], "nearest_slab_atoms_ang": ["Cu 0.00 0.00 -2.07", "Cu 2.57 0.01 -1.91", "Cu -2.57 -0.01 -1.91", "Cu -0.01 -2.57 -1.91", "Cu 0.01 2.57 -1.91", "Cu -2.55 2.55 -1.97", "Cu 2.55 -2.55 -1.97", "Cu -2.50 -2.50 -1.88", "Cu 2.50 2.50 -1.88"]}, "heaped": {"shape": "three-dimensional", "raised_atoms": 1, "distances_between_neighbours_ang": [2.11, 2.2, 2.58, 2.59, 2.72, 3.16], "each_atom's_nearest_in_the_slab_ang": ["Cu 3.71", "Cu 2.55, Cu 2.60, Cu 2.68, Cu 2.72", "Cu 2.47, Cu 2.64, Cu 2.66, Cu 2.80", "Cu 2.58, Cu 2.60, Cu 2.67, Cu 2.69"], "heights_over_the_clean_slab's_highest_atom_but_H_ang": [3.64, 1.89, 1.91, 1.93], "largest_move_of_a_slab_atom_but_H_ang": 0.13, "bader_charge_e": 0.88, "atoms'_Hirshfeld_moments_muB": [-0.6, -0.3, 0.7, 0.8], "moment_of_the_cell_muB": 0.7, "work_function_eV": 3.73, "binding_within_the_cluster_lifted_off_and_frozen_eV": 7.16, "binding_of_that_frozen_cluster_to_the_slab_eV": 7.97, "distance_to_its_periodic_image_ang": 7.4, "atoms_from_its_middle_ang": ["Mo -0.52 0.04 1.30", "Mo 1.20 -0.76 -0.45", "Mo 0.85 1.41 -0.43", "Mo -1.52 -0.69 -0.42"], "nearest_slab_atoms_ang": ["Cu -0.30 0.43 -2.38", "Cu 2.40 0.46 -2.34", "Cu -2.79 0.47 -2.36", "Cu 2.33 -2.13 -2.35", "Cu -0.24 2.94 -2.31", "Cu -2.77 -2.09 -2.32", "Cu -0.21 -2.17 -2.23", "Cu 2.28 2.96 -2.28"]}}, "lone_adatom": {"binding_against_the_free_atom_eV": {"r²SCAN+rVV10": 2.67, "RPBE": 2.18, "PBEsol": 3.16}, "in_r²SCAN+rVV10": {"each_atom's_nearest_in_the_slab_ang": ["Cu 2.60, Cu 2.60, Cu 2.60, Cu 2.60"], "heights_over_the_clean_slab's_highest_atom_but_H_ang": [1.88], "largest_move_of_a_slab_atom_but_H_ang": 0.04, "bader_charge_e": 0.36, "atoms'_Hirshfeld_moments_muB": [4.0], "moment_of_the_cell_muB": 4.5, "work_function_eV": 4.07}}, "free_atom's_unpaired_electrons": {"r²SCAN+rVV10": 6.0, "RPBE": 6.0, "PBEsol": 6.0}, "bulk_metal_cohesive_energy_eV": {"r²SCAN+rVV10": 5.99, "RPBE": 5.65, "PBEsol": 7.12}, "clean_slab_in_r²SCAN+rVV10": {"work_function_eV": 4.6}, "other_runs": "Those of the lone adatom, the clean slab and the other references are in this pair's record of two atoms, and each smaller cluster's in its own.", "run_times": ["search for a cluster's structures on the learned potential PET-MAD-S v1.6.0 (84 atoms): 1,243 s on 8 vCPUs (AMD EPYC).", "search for a cluster's structures on the learned potential PET-OMat-S v1.0.0 (84 atoms): 252 s on 8 vCPUs (Intel Xeon).", "r²SCAN+rVV10 points of a first look at a cluster (first steps chosen on PET-MAD-S v1.6.0, corrected to them), in the DFT code, 2 runs (84 atoms): 681 to 682 s each on 8 vCPUs (AMD EPYC).", "r²SCAN+rVV10 points of a first look at a cluster (first steps chosen on PET-OMat-S v1.0.0, corrected to them), in the DFT code, 3 runs (84 atoms): 433 to 667 s each on 8 vCPUs (AMD EPYC).", "r²SCAN+rVV10 points that relax a cluster (first steps chosen on PET-MAD-S v1.6.0, corrected to them), in the DFT code, 2 runs (84 atoms): 519 to 713 s each on 8 vCPUs (AMD EPYC).", "r²SCAN+rVV10 points that relax a cluster (first steps chosen on PET-OMat-S v1.0.0, corrected to them), in the DFT code (84 atoms): 2,913 s on 8 vCPUs (AMD EPYC).", "r²SCAN+rVV10 points that relax a cluster, with the search for lower states (first steps chosen on PET-MAD-S v1.6.0, corrected to them), in the DFT code, 2 runs (84 atoms): 1,300 to 1,943 s each on 16 vCPUs (AMD EPYC, Intel Xeon).", "RPBE points that relax a cluster, with the search for lower states (first steps chosen on PET-MAD-S v1.6.0, corrected to them), in the DFT code, 2 runs (84 atoms): 1,098 to 1,342 s each on 16 vCPUs (Intel Xeon).", "PBEsol points that relax a cluster, with the search for lower states (first steps chosen on PET-MAD-S v1.6.0, corrected to them), in the DFT code, 2 runs (84 atoms): 402 to 541 s each on 16 vCPUs (AMD EPYC).", "r²SCAN+rVV10 single points of a cluster lifted off its slab, with the search for lower states, in the DFT code, 2 runs (4 atoms): 327 to 385 s each on 8 vCPUs (Intel Xeon)."]}